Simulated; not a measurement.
{"property": "local vibrational modes of a defect", "host": "monoclinic ZrO₂", "formula": "ZrO2", "defect": "Al on a site of Zr paired with N on a site of O", "symbol": "Al_Zr–N_O", "charge": "+3", "space_group_of_the_host": "P2_1/c", "series": ["Local modes of N on a site of O paired with another defect, in monoclinic ZrO₂", "Local modes of Al_Zr–N_O in monoclinic ZrO₂, by charge", "Local modes of Al_Zr–N_O(+3) across hosts"], "method": "Every value is calculated by DFT, and not measured, in the plane-wave PAW program VASP 6.6.1, and is in the meta-GGA r²SCAN unless it's under another method's name. The cell has 144 sites, on the lattice of r²SCAN in our DFT code, with one mean-value k-point, a cutoff of 500 eV and the PAW files Al, N_GW_new, O_GW_new and Zr_sv_GW. Its charge has a uniform background, and its forces no correction for that. Each run began with a rough one in PBEsol, from neutral atoms, whose mismatch in charge can set off a BRMIX warning there. The form and spin that it starts from were the lowest at this charge in HSE06, in a search of many sites, shapes and spins in our DFT code, on an earlier build, in which this charge is stable for some Fermi levels. That leaves out states whose carrier spreads into the host's bands. Such a search misses a lower form in about 4% of cases. r²SCAN relaxed that start, and moved each light atom (N#1 and Al#2) by ±0.02 Å along three axes. The other force constants began as the perfect supercell's in r²SCAN, with guessed springs for new bonds. Those that a local mode needs were then calculated, by further moves along it, until at least 95% of it lay along calculated moves. That analysis is by our own code. To compare methods, r²SCAN, the screened hybrid HSE06 and the GGAs PBEsol and RPBE were each set to relax the defect in a cell of 72 sites with one k-point, and to move it there along the highest of those modes, up to three (only the highest of a degenerate set), allowing for a small change in their shape. All keep that one lattice. Each method's own would change its values. There is no dispersion term, spin–orbit coupling, temperature or zero-point expansion of the lattice.", "lab_check": "For modes of heavier atoms, r²SCAN passed a check against 45 measured lines in semiconductors, with none in an oxide. It found no mode for one. Its harmonic values of the rest were 2.0% off on average and 9% at worst, and its changes between defects in one host were 8% off, with the right sign in 269 of the 270 that were over 3%. HSE06 was about 2% off, and PBEsol and RPBE 3 to 4% too low. Over both H and heavier atoms, 45 isotope shifts were 4.6% off. Most of the measured lines were read in abstracts, reviews and tables, and no mode in a gap of the host's bands was among them.", "known_error": "Most defects' modes in such crystals differ by under 3% between this cell and a smaller one. But among those for which the smaller was given up, as here, they differed by up to 15%, and no cell larger than this one was tried. Harder PAW files at 950 eV changed 115 defects' modes by 0.5% on average and 7% at most. Moving every atom changed three defects' by at most 0.2%. A mode near a band's edge can count as local in one cell and not in another, and one can be missed if it's weakly localised, above all in a gap, or if it lies mostly on a displaced neighbour. Under 1,000 cm⁻¹ HSE06's values, which come from its forces, are now and then rough. ", "definitions": "A local mode here lies outside the perfect crystal's phonon bands (over 1% above their top, or in a gap and 2.5% clear of them), and has at least 30% of its kinetic energy on the light atoms and their neighbours. The defect's other atoms may have modes of their own, which are given apart, and only where they were calculated and lie over 2% above the bands. The point group is that of the atoms within about 3 Å of the defect, to 0.05 Å. Modes that it makes degenerate are given as one, at their mean, since the cell's shape and its k-points can split them, and can lower the point group too. Wavenumbers are harmonic unless they're called anharmonic, and are for each element's commonest isotope. Whether a mode shows in infrared absorption or Raman scattering isn't calculated. A light atom's force constants and own wavenumbers are with every other atom held, along its three principal axes, and aren't lines of a spectrum. Its quartiles are those of the wavenumbers among which its kinetic energy along that axis is shared once all atoms move. Inside the host's bands these are rough, since they rest mostly on the perfect crystal's force constants, and are no sharp lines. A small v is a vacancy.", "notes": ["A smaller cell, of 72 sites, was tried first and given up. A light atom's bond came out 1.0% off the search's."], "structure_in_r²SCAN": {"shape": "One N lies between the sites, with 2 O at 1.30 to 1.36 Å, 1 Al at 1.92 Å and 1 Zr at 2.84 Å. One Al lies 0.92 Å from a 7-fold site of Zr, with 4 O at 1.81 to 1.89 Å and 1 N at 1.92 Å. A 3-fold site of O is empty, 1.81 Å from the N and 2.81 Å from the Al. Those two atoms are 1.92 Å apart.", "point_group": "C1", "atoms_Å": {"N#1": "0.000 0.000 0.000", "Al#2": "1.756 0.674 0.401", "O#3": "-0.459 -0.875 0.851", "O#4": "-0.144 -0.385 -1.302", "O#5": "1.651 1.967 1.661", "O#6": "2.459 -0.603 -0.732", "O#7": "1.968 1.999 -0.901", "O#8": "2.025 -0.511 1.843", "Zr#9": "-1.750 0.893 -2.045"}, "largest_force_left_eV/Å": 0.009}, "electrons_in_r²SCAN": {"net_spin_μB": 1, "moments_in_the_atoms'_spheres_μB": {"N#1": 0.43, "O#3": 0.2, "O#4": 0.09}, "least_gap_within_one_spin_at_the_k_point_eV": 2.15, "energies_of_other_net_spins_above_it_unrelaxed_with_72_sites_and_one_k_point_eV": {"3 μB": 4.48}}, "top_of_the_host's_phonon_bands_in_r²SCAN": "806 cm⁻¹, from the force constants of a perfect cell of 144 sites. Those lack the long-range field of the longest longitudinal optical waves, which may lie higher, or in a gap. Without that field a gap among the optical bands can also close, and a mode in it then isn't listed.", "local_modes": [{"r²SCAN_wavenumber_cm⁻¹": 1249, "degeneracy": 1, "lies": "55% above the host's phonon bands", "motion": "It mainly stretches O#3–N#1.", "shares_of_its_kinetic_energy": {"N#1": 0.57, "O#3": 0.37, "O#4": 0.05}, "moves_for_a_longest_of_1": {"N#1": "0.55 0.82 -0.16", "Al#2": "-0.07 -0.02 -0.03", "O#3": "-0.34 -0.56 0.38", "O#4": "-0.07 -0.16 -0.23"}, "changes_of_bonds_with_those_moves": {"N#1–O#3": 1.59, "N#1–O#4": 0.41, "N#1–Al#2": -0.83}, "isotopes_in_r²SCAN": [{"change": "¹⁵N in place of ¹⁴N at N#1", "wavenumber_cm⁻¹": 1225, "shift_cm⁻¹": -23.5}, {"change": "¹⁸O in place of ¹⁶O at O#3", "wavenumber_cm⁻¹": 1223, "shift_cm⁻¹": -25.5}], "by_method_with_72_sites_and_one_k_point_cm⁻¹": {"r²SCAN": 1262, "HSE06": 1334, "PBEsol": 1231, "RPBE": 1217}, "methods'_range_as_%_of_their_mean": 9.3}, {"r²SCAN_wavenumber_cm⁻¹": 981, "degeneracy": 1, "lies": "22% above the host's phonon bands", "motion": "N#1 moves to and fro between O#3 and O#4, lengthening one distance as it shortens the other: an asymmetric stretch.", "shares_of_its_kinetic_energy": {"N#1": 0.62, "O#4": 0.27, "O#3": 0.08}, "moves_for_a_longest_of_1": {"N#1": "0.15 0.14 0.98", "Al#2": "-0.07 -0.02 0.02", "O#3": "0.06 0.14 -0.29", "O#4": "-0.10 -0.28 -0.54"}, "changes_of_bonds_with_those_moves": {"N#1–O#3": -0.8, "N#1–O#4": 1.59, "N#1–Al#2": -0.46, "N#1–Zr#9": 0.77}, "isotopes_in_r²SCAN": [{"change": "¹⁵N in place of ¹⁴N at N#1", "wavenumber_cm⁻¹": 961, "shift_cm⁻¹": -20.3}, {"change": "¹⁸O in place of ¹⁶O at O#4", "wavenumber_cm⁻¹": 967, "shift_cm⁻¹": -14.5}], "by_method_with_72_sites_and_one_k_point_cm⁻¹": {"r²SCAN": 991, "HSE06": 1087, "PBEsol": 994, "RPBE": 952}, "methods'_range_as_%_of_their_mean": 13.5}], "light_atoms_in_r²SCAN": [{"atom": "N#1", "neighbours_Å": {"O#3": 1.304, "O#4": 1.365, "Al#2": 1.923, "Zr#9": 2.836}, "principal_axes": [{"axis": "0.59 0.80 -0.08", "force_constant_eV/Å²": 51.1, "own_wavenumber_cm⁻¹": 997, "quartiles_cm⁻¹": [610, 1250, 1250]}, {"axis": "-0.09 -0.03 -1.00", "force_constant_eV/Å²": 32.5, "own_wavenumber_cm⁻¹": 795, "quartiles_cm⁻¹": [280, 980, 980]}, {"axis": "0.80 -0.59 -0.06", "force_constant_eV/Å²": 8.36, "own_wavenumber_cm⁻¹": 403, "quartiles_cm⁻¹": [290, 410, 440]}]}, {"atom": "Al#2", "neighbours_Å": {"O#5": 1.808, "O#6": 1.845, "O#7": 1.87, "O#8": 1.886, "N#1": 1.923}, "principal_axes": [{"axis": "0.12 0.77 0.62", "force_constant_eV/Å²": 29.0, "own_wavenumber_cm⁻¹": 541, "quartiles_cm⁻¹": [380, 490, 650]}, {"axis": "0.33 0.56 -0.76", "force_constant_eV/Å²": 20.8, "own_wavenumber_cm⁻¹": 458, "quartiles_cm⁻¹": [350, 430, 510]}, {"axis": "0.94 -0.29 0.19", "force_constant_eV/Å²": 15.9, "own_wavenumber_cm⁻¹": 400, "quartiles_cm⁻¹": [210, 380, 470]}]}], "bonds_by_method_with_72_sites_and_one_k_point_Å": {"N#1–O#3": {"r²SCAN": 1.302, "HSE06": 1.29, "PBEsol": 1.305, "RPBE": 1.311}, "mean from Al#2 to O#5, O#6 and O#7": {"r²SCAN": 1.842, "HSE06": 1.846, "PBEsol": 1.855, "RPBE": 1.851}}, "host_crystal": {"primitive_cell_Å": ["5.1534 0.0000 -0.0098", "0.0000 5.2249 0.0000", "-0.8617 0.0000 5.2606"], "supercell_matrices": {"144 sites": [[-1, -2, -1], [1, -2, 1], [-2, 1, 1]], "72 sites": [[-1, 1, 1], [-1, -1, 1], [1, 0, 2]]}}, "run_times": ["r²SCAN relaxation, force constants and local modes, in VASP, in the small cell (72 atoms): 5,225 s on 16 vCPUs (AMD EPYC).", "r²SCAN relaxation, force constants and local modes, in VASP, in the main cell (144 atoms): 16,240 s on 32 vCPUs (Intel Xeon).", "r²SCAN relaxation and displacements, in VASP, in the small cell (72 atoms): 2,848 s on 16 vCPUs (AMD EPYC).", "HSE06 relaxation and displacements, in VASP, in the small cell (72 atoms): 6,984 s on 32 vCPUs (AMD EPYC).", "PBEsol relaxation and displacements, in VASP, in the small cell (72 atoms): 1,874 s on 16 vCPUs (Intel Xeon).", "RPBE relaxation and displacements, in VASP, in the small cell (72 atoms): 1,401 s on 16 vCPUs (Intel Xeon).", "r²SCAN single point at another spin, in VASP, in the small cell (72 atoms): 205 s on 16 vCPUs (Intel Xeon)."]}